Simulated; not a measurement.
{"formula": "La3Y2Ga3O12", "space_group": "Ia-3d", "property": "lattice thermal conductivity", "of": {"temperature_K": 300}, "method": {"name": "the phonons' Boltzmann equation with three-phonon, four-phonon and isotope scattering, and wave-like tunnelling between branches, on forces from r²SCAN", "program": "The DFT code, phono3py 4.13 and FourPhonon 1.3, with our own scripts for the force constants", "known_error": "In our test of r²SCAN near 300 K on 44 crystals that are bonded in three dimensions, it lay typically 13% above single crystals' measured values and 50% above polycrystals', and one in ten was off by a factor of 2."}, "notes": ["The crystal is taken as perfectly ordered, and any mixing of its elements on one kind of site, as in a solid solution, would usually lower the conductivity, and greatly if their masses differ widely.", "The conductivity is a mean over directions, for the perfect lattice as it is at 0 K, whether or not that survives to this temperature.", "The force constants were fitted to the forces in 18 randomly displaced supercells, with Born charges found by perturbation theory with r²SCAN.", "The strongest bonds set the cubic forces' share, which says little of a loosely held atom.", "The carriers' medians are weighted by the heat that each mode carries, and that of the free path needn't be the product of the other two. These medians follow whichever modes still carry the heat, so more scattering can raise them.", "Branches are counted from the lowest at each wavevector.", "The phonons' mesh has 125 wavevectors, and a listed mode's share of the heat is that of all its equivalent wavevectors together. The modes nearest Γ also stand for the longer waves that the mesh misses, so their shares, and those of the lowest frequencies, depend on the mesh.", "Tunnelling between branches is in the conductivity, and is left out of the shares of the heat and of the medians.", "Wavevectors q are in the reciprocal axes of the conventional cell.", "The remaining notes are on the crystal's structure and ground state.", "The gap in r²SCAN is typically 20 to 30% too narrow, by our tests."], "values": {"conductivity_W_per_m_K": 4.4, "isotopically_pure_conductivity_W_per_m_K": 4.8, "conductivity_in_100_nm_grains_W_per_m_K": 2.8, "frequency_below_which_heat_is_carried_in_100_nm_grains_cm-1": {"50%": 59, "90%": 175}, "percent_of_heat_by_the_lowest_three_branches_in_100_nm_grains": 55, "lattice_thermal_diffusivity_mm2_per_s": 1.9, "isochoric_heat_capacity_MJ_per_m3_K": 2.35, "heat_carriers": {"median_free_path_nm": 76, "median_speed_km_per_s": 3.0, "median_lifetime_ps": 17, "percent_of_heat_capacity_that_carries_half_the_heat": 0.3}, "frequency_below_which_heat_is_carried_cm-1": {"50%": 43, "90%": 128}, "percent_of_heat_by_frequency_cm-1": {"0 to 40": 42, "40 to 60": 27, "60 to 80": 11, "80 to 100": 7, "100 to 120": 2, "120 to 140": 3, "140 to 160": 2, "160 to 180": 1, "180 to 200": 1, "over 200": 4}, "percent_of_heat_by_branch": {"1": 29, "2": 31, "3": 13, "4": 2, "5": 3, "6": 1, "7 to 240": 21}, "modes_that_carry_the_most_heat": [{"branch": 2, "at": "q = (1/5, 1/5, 0)", "equivalent_wavevectors": 12, "frequency_cm-1": 26, "speed_km_per_s": 3.5, "lifetime_ps": 71, "percent_of_heat": 15.6}, {"branch": 1, "at": "q = (1/5, 1/5, 0)", "equivalent_wavevectors": 12, "frequency_cm-1": 22, "speed_km_per_s": 3.0, "lifetime_ps": 90, "percent_of_heat": 14.6}, {"branch": 3, "at": "q = (1/5, 1/5, 0)", "equivalent_wavevectors": 12, "frequency_cm-1": 44, "speed_km_per_s": 6.0, "lifetime_ps": 14, "percent_of_heat": 8.5}, {"branch": 1, "at": "q = (2/5, 1/5, 1/5)", "equivalent_wavevectors": 24, "frequency_cm-1": 40, "speed_km_per_s": 3.0, "lifetime_ps": 26, "percent_of_heat": 6.4}, {"branch": 2, "at": "q = (2/5, 1/5, 1/5)", "equivalent_wavevectors": 24, "frequency_cm-1": 42, "speed_km_per_s": 3.2, "lifetime_ps": 23, "percent_of_heat": 6.2}, {"branch": 3, "at": "q = (2/5, 0, 0)", "equivalent_wavevectors": 6, "frequency_cm-1": 64, "speed_km_per_s": 5.5, "lifetime_ps": 14, "percent_of_heat": 3.1}, {"branch": 2, "at": "q = (3/5, 1/5, 0)", "equivalent_wavevectors": 24, "frequency_cm-1": 50, "speed_km_per_s": 2.9, "lifetime_ps": 14, "percent_of_heat": 2.9}, {"branch": 1, "at": "q = (2/5, 0, 0)", "equivalent_wavevectors": 6, "frequency_cm-1": 31, "speed_km_per_s": 2.9, "lifetime_ps": 44, "percent_of_heat": 2.6}], "heat_capacity_weighted_anharmonic_linewidth_percent_of_frequency": 1.8, "cubic_forces_at_classical_thermal_displacements_percent_of_harmonic": 16, "four_phonon_percent_of_heat_carrying_phonons_scattering": 3, "tunnelling_percent_of_conductivity": 19}, "structure": {"cell": {"a": 13.125}, "sites": [["La", "24c", 0.125, 0, 0.25], ["Y", "16a", 0, 0, 0], ["Ga", "24d", 0.375, 0, 0.25], ["O", "96h", 0.0322, 0.057, 0.6583]], "relaxed_in": "r²SCAN", "starting_structure": "a guess, made by putting other elements into another crystal's structure, and relaxing or resizing it with learned potentials"}, "ground_state": {"method": "r²SCAN", "program": "dft", "energy_above_hull_meV_per_atom": 0, "magnetic_order": "none"}, "notes_on_the_results": {"notes": ["The conductivity would be 3% higher without four-phonon scattering, and 1% higher in the relaxation-time approximation.", "Our own correction for the longest sound waves, which phono3py's mesh samples poorly, gives 17% of the conductivity.", "The grains' walls are taken to scatter every phonon. The conductivity in grains includes 0.84 W/(m K) of tunnelling, which was calculated again with the walls' scattering added to the modes' widths.", "Tunnelling isn't calculated again for the mean values without four-phonon scattering and with one isotope of each element, but is held at 0.85 W/(m K).", "By the fitted force constants, the lowest optical mode at Γ is 67 cm⁻¹, with 60% of its kinetic energy on La and 25% on Y; and the lowest mode of the waves that double the cell, at N, is 52 cm⁻¹, moving the atoms mostly across the wavevector, with 47% of its kinetic energy on La, 20% on Y, 18% on Ga and 15% on O. A mode can be low because its atoms are heavy, so these shares needn't show which atom is held most loosely.", "A separate calculation of its harmonic spectrum, by frozen waves, found no imaginary mode at its own wavevectors."]}, "run_times": {"this_property": ["Drawing of randomly displaced supercells: 4 s on 4 vCPUs (AMD EPYC).", "r²SCAN single point, 22 runs: from 42 s (320 atoms, 1 k-point) to 4.5 min (400 atoms, 2 k-points) on 16 vCPUs, summing to 45 min.", "r²SCAN DFPT permittivity and Born charges with their ground state (80 atoms, 2×2×2 k-mesh, further k-points of its own for the field's response): 59 s on 16 vCPUs (Intel Xeon).", "phono3py and FourPhonon, phonon Boltzmann transport with three-phonon scattering and randomly sampled four-phonon processes, after a fit of force constants to given forces (80 atoms, 125 three-phonon q-points): 10 min on 32 vCPUs (AMD EPYC).", "Together these used 18 vCPU-hours."]}}